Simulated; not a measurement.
{"property": "cleavage", "host": "Si", "host_structure": "hexagonal-diamond", "plane": "(0 0 0 1)", "series": ["The cleavage of hexagonal-diamond Si", "The cleavage of hexagonal-diamond crystals on (0 0 0 1)"], "definition": "The work of separation is the energy to part the crystal at a cut, per unit area, and so is the sum of the two new faces' energies. The rigid one moves the two sides apart with no atom relaxed, and the traction is its slope with the opening. The cut is the one with the lowest relaxed work that was found in the plane's own cell, and the lowest work also counts any wider cell that was searched. Griffith's toughness is the stress intensity at which a sharp mode-I crack on this plane releases the lowest work, by anisotropic elasticity in plane strain. It is given as a range over the directions of the crack's front. It leaves out lattice trapping and plastic flow, so a ductile metal's real toughness is far higher. The z axis is the plane's normal, so a slab's upper face is (0 0 0 1).", "method": "r²SCAN in VASP 6.6.1 (a patched build), on 12 atoms that are 19.0 Å thick, in a cell of 3.83 × 3.83 Å at 60°, with about 12.5 Å of vacuum once they're apart. The learned potential PET-MAD ranked 3 cuts of the plane's own cell, and searched the lowest for other forms, in 38 relaxations from shakes and bursts of heat. It searched 1 doubled cell and the 2×2 one likewise, for reconstructions and stepped cuts, in 2452 more. r²SCAN then relaxed the starts that are listed, and every value and structure here is DFT's. No atom was added or removed, and a reconstruction of a longer period would be missed. Proposed forms in which a layer peels off, or a whole dense plane of a clean face slides onto other sites, were left out, since in a metastable crystal they begin another phase. The slab's middle, with 4 of its atoms, was held as in the crystal. The rest was relaxed on 36 k-points, and the energy is on 100 k-points, with Gaussian smearing of 0.1 eV and, where its faces differ, a dipole correction. A relaxation had that only if the slab has a gap and its two vacuum levels differ by over 1 eV. The closed cell has the same points in the plane, and its cut was opened by lengthening its third vector, with fewer points along that as it opens. All values are from plane waves to 600 eV and the PAW dataset Si. Stresses were corrected for the basis's Pulay stress. Moments, parallel on each face, were tried on the atoms that lose bonds, in the rigid cut and in any low slab with a gap under 0.6 eV. A magnetic state is given if it's over 4 meV lower, so where moments are just setting in, a traction can be too high by a few per cent of the peak. PBEsol and r²SCAN+rVV10 repeated the key energies, and the traction at r²SCAN's peak, as single points on its structures, strained to their own lattices, but for r²SCAN+rVV10, which is on r²SCAN's. HSE06 repeated the relaxed work on the unstrained structures and 16 k-points, with r²SCAN's change to the finer mesh added. The other functionals had the starting moments of r²SCAN's magnetic states, and tried no others. Bader's charges are from critic2. Its grid moves them by up to 0.08 e among the perfect crystal's like atoms, whose mean is given. In Si's buckled faces they make the raised atoms positive, though those are usually held to take the electrons, so they aren't a measure of how the dangling bonds are filled. Neighbours are listed out to 2.87 Å, or to 1.22 times the nearest one's distance if that is more, and gaps are those on the k-mesh. There is no spin–orbit coupling, zero-point motion or temperature.", "known_errors": "On the cases calculated so far, the main method missed its check against published measurements, most of them taken from abstracts or at second hand: Griffith's toughness was off by 31% (0.18 MPa√m) at the median of 37 measured planes of brittle crystals, and too low in 25, and the order was right in 92% of the pairs whose measurements differ by over 30%. The plane of lowest toughness was one that is seen to cleave most readily in 36 of 47 crystals. In a sample of planes, a finer k-mesh or a thicker slab moved the work by under 1%, but by 3% where a face reconstructs deeply. Single points in a second code, our DFT code, on the same structures gave most works within 2%, and all within about 4%. With dispersion a slab still attracts its images: twice the vacuum raised such functionals' works by up to 0.013 J/m², which is 3% of a layered crystal's. A harder search of the wider cells was then added wherever a wider form competes, except in metallic elements, but such a plane may have a still lower one. The traction is that of the cut of the lowest rigid work, and on the learned potential another cut's peak is over 10% lower in 4% of planes.", "doubts": ["Some of these results are doubtful; see the notes after them."], "rigid_work_of_separation_J_per_m2": {"r2SCAN": 3.27, "PBEsol": 3.41, "r2SCAN+rVV10": 3.53}, "relaxed_work_of_separation_J_per_m2": {"r2SCAN": 3.21, "PBEsol": 3.35, "r2SCAN+rVV10": 3.48, "HSE06": 3.28}, "relaxed_work_of_separation_in_a_wider_cell_J_per_m2": {"r2SCAN": 2.95, "PBEsol": 2.79, "r2SCAN+rVV10": 3.22, "HSE06": 2.98}, "agreement_on_the_lowest_work": "The methods span 0.43 J/m², or 14% of their mean size.", "peak_traction_GPa": {"r2SCAN": 22.9, "PBEsol": 22.1, "r2SCAN+rVV10": 23.4}, "agreement_on_the_traction": "The methods span 1.3 GPa, or 6% of their mean size.", "opening_at_the_peak_r2SCAN_ang": 0.6, "Griffith_toughness_r2SCAN_MPa_sqrt_m": [0.73, 0.73], "stiffness_along_the_normal_r2SCAN_GPa": 228, "cut": {"bonds_broken_in_the_cell": "1 Si–Si of 2.37 Å", "outermost_atoms": "1 Si on both faces", "gap_between_its_atomic_planes_ang": 2.37, "bonds_broken_per_nm2": 7.9, "rigid_work_per_broken_bond_r2SCAN_eV": 2.59}, "perfect_crystal_r2SCAN": {"space_group": "P6_3/mmc (194)", "conventional_cell_to_which_the_indices_refer": {"a_ang": 3.829, "c_ang": 6.337, "gamma": 120.0}, "gap_eV": 0.62, "atoms": [{"element": "Si", "neighbours_ang": "3 Si at 2.351, 1 Si at 2.369", "bader_charge_e": 0.0}]}, "starts_on_the_coarser_mesh_r2SCAN": [{"start": "the rigid cut", "work_J_per_m2": 3.71}, {"start": "a trial of moments", "work_J_per_m2": 3.21, "ended": "as the one given"}, {"start": "a shake of the best", "work_J_per_m2": 3.21}, {"start": "the potential's lowest", "cells": 2, "work_J_per_m2": 2.95, "ended": "as the one given"}, {"start": "the potential's lowest", "cells": 4, "cut": "another, which is stepped", "work_J_per_m2": 3.23}, {"start": "a shake of the best", "cells": 2, "work_J_per_m2": 2.95}], "relaxed_slab_r2SCAN": {"slab_gap_eV": 0.22, "ionisation_energy_of_the_highest_filled_level_which_may_be_a_surface_state_eV": 4.57, "moment_muB_per_cell": 2.0, "outermost_atoms_of_either_face": [{"element": "Si", "depth_ang": 0.0, "moved_outwards_ang": -0.06, "moved_sideways_ang": 0.0, "neighbours_ang": "3 Si at 2.322", "bader_charge_e": -0.05, "moment_muB": 0.26}, {"element": "Si", "depth_ang": 0.71, "moved_outwards_ang": 0.03, "moved_sideways_ang": 0.0, "neighbours_ang": "3 Si at 2.322, 1 Si at 2.399", "bader_charge_e": 0.07, "moment_muB": 0.0}], "structure": {"cell_ang": [[3.829, 0.0, 0.0], [1.915, 3.316, 0.0], [0.0, 0.0, 29.1]], "atoms_ang": ["Si -1.915 1.105 6.313", "Si -1.915 -1.105 7.024", "Si -1.915 -1.105 9.423", "Si -1.915 1.105 10.216", "Si -1.915 1.105 12.587", "Si -1.915 -1.105 13.386", "Si -1.915 -1.105 15.755", "Si -1.915 1.105 16.555", "Si -1.915 1.105 18.926", "Si -1.915 -1.105 19.719", "Si -1.915 -1.105 22.118", "Si -1.915 1.105 22.829"]}}, "slab_in_the_wider_cell_r2SCAN": {"cell": "3.83 × 6.63 Å", "sort": "a reconstruction of the same cut", "slab_gap_eV": 0.23, "ionisation_energy_of_the_highest_filled_level_which_may_be_a_surface_state_eV": 4.95, "outermost_atoms_of_either_face": [{"element": "Si", "depth_ang": 0.0, "neighbours_ang": "2 Si at 2.277, 1 Si at 2.367", "bader_charge_e": 0.26}, {"element": "Si", "depth_ang": 0.5, "neighbours_ang": "2 Si at 2.277, 1 Si at 2.312", "bader_charge_e": -0.34}, {"element": "Si", "depth_ang": 1.3, "neighbours_ang": "1 Si at 2.312, 2 Si at 2.368, 1 Si at 2.418", "bader_charge_e": 0.0}, {"element": "Si", "depth_ang": 1.35, "neighbours_ang": "3 Si at 2.367, 1 Si at 2.380", "bader_charge_e": 0.12}], "structure": {"cell_ang": [[3.829, 0.0, 0.0], [0.0, 6.632, 0.0], [0.0, 0.0, 29.1]], "atoms_ang": ["Si -1.918 -0.050 5.849", "Si -1.918 -1.994 7.198", "Si -1.918 -1.174 9.432", "Si -1.918 1.109 10.117", "Si -1.918 1.105 12.588", "Si -1.918 -1.105 13.387", "Si -1.918 -1.105 15.756", "Si -1.918 1.105 16.555", "Si -1.918 1.109 19.026", "Si -1.918 -1.174 19.711", "Si -1.918 -1.994 21.945", "Si -1.918 -0.050 23.294", "Si -0.003 3.246 7.150", "Si -0.003 1.077 6.350", "Si -0.003 2.273 9.363", "Si -0.003 4.426 10.291", "Si -0.003 4.422 12.588", "Si -0.003 2.211 13.387", "Si -0.003 2.211 15.756", "Si -0.003 4.422 16.555", "Si -0.003 4.426 18.852", "Si -0.003 2.273 19.780", "Si -0.003 1.077 22.793", "Si -0.003 3.246 21.993"]}}, "notes_on_the_results": {"doubts": ["The grid moves Bader's charges by up to 0.08 e among a slab's like atoms, so their mean is given, and a smaller charge means nothing.", "The wider slab's relaxation reaches its held middle, whose bonds changed by up to 4.3% and whose forces reach 0.6 eV/Å. So a thicker slab may give a lower work."]}, "run_times": ["r²SCAN relaxation of the crystal, in VASP (4 atoms): 160 s on 16 vCPUs (Intel Xeon).", "a search of cuts and their faces on the learned potential PET-MAD (12 atoms): 71 s on 16 vCPUs (AMD EPYC).", "r²SCAN relaxation of a slab, in VASP, 4 runs (12 to 24 atoms): 85 to 434 s each on 16 vCPUs (AMD EPYC).", "r²SCAN relaxation of a slab, from a shake, in VASP, 2 runs (12 to 24 atoms): 303 to 304 s each on 16 vCPUs (AMD EPYC, Intel Xeon).", "r²SCAN single point of the closed cell, in VASP, 2 runs (12 atoms): 29 to 64 s each on 16 vCPUs (AMD EPYC).", "r²SCAN single point of a slab, in VASP, 7 runs (12 to 24 atoms): 79 to 568 s each on 16 vCPUs (AMD EPYC, Intel Xeon).", "r²SCAN single point of a partly opened cut, in VASP, 10 runs (12 atoms): 56 to 264 s each on 16 vCPUs (AMD EPYC, Intel Xeon).", "PBEsol relaxation of the crystal, in VASP (4 atoms): 26 s on 16 vCPUs (Intel Xeon).", "PBEsol single point of the closed cell, in VASP (12 atoms): 27 s on 16 vCPUs (Intel Xeon).", "PBEsol single point of a slab, in VASP, 4 runs (12 to 24 atoms): 79 to 305 s each on 16 vCPUs (AMD EPYC, Intel Xeon).", "PBEsol single point of a partly opened cut, in VASP (12 atoms): 37 s on 16 vCPUs (AMD EPYC).", "r²SCAN+rVV10 single point of the closed cell, in VASP (12 atoms): 54 s on 16 vCPUs (Intel Xeon).", "r²SCAN+rVV10 single point of a slab, in VASP, 4 runs (12 to 24 atoms): 133 to 538 s each on 16 vCPUs (AMD EPYC).", "r²SCAN+rVV10 single point of a partly opened cut, in VASP (12 atoms): 102 s on 16 vCPUs (AMD EPYC).", "HSE06 single point of the closed cell, in VASP (12 atoms): 47 s on 32 vCPUs (AMD EPYC).", "HSE06 single point of a slab, in VASP, 3 runs (12 to 24 atoms): 200 to 1,271 s each on 32 vCPUs (AMD EPYC).", "a search of faces in a wider cell on the learned potential PET-MAD, 4 runs (24 to 48 atoms): 543 to 4,425 s each on 16 vCPUs (AMD EPYC).", "r²SCAN trial of moments, in VASP (24 atoms): 360 s on 16 vCPUs (AMD EPYC).", "r²SCAN relaxation of a slab, in VASP, 2 runs (48 atoms): 561 to 754 s each on 32 vCPUs (AMD EPYC, Intel Xeon).", "r²SCAN trial of moments, in VASP (48 atoms): 1,358 s on 32 vCPUs (AMD EPYC).", "r²SCAN phonons and stiffness of the unstrained crystal, in VASP (32 atoms): 492 s on 32 vCPUs (Intel Xeon)."]}